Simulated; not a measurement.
{"formula": "Y3GeO5(OH)3", "space_group": "P2_1/m", "property": "orbital make-up of the electronic states", "method": {"name": "r²SCAN, with Löwdin's projections of the states", "program": "our DFT code", "known_error": "In our tests on 61 crystals, our DFT code and VASP agreed within 0.05 eV on a centre and 1 point on a share nine times in ten, but another choice of orbitals often changes a share by 10 to 60% of itself, and typically moves a centre by 0.1 eV, or by 0.3 for an early metal's d and 0.7 for a metal's p."}, "notes": ["Our DFT code projects the states on free atoms' orbitals, made orthogonal by Löwdin's method, and our own script averages over energy, so counts and shares are approximate.", "A shell's centre is the mean energy of the middle 80% of its filled states, over all its element's atoms, and its marks are the means around their 10% and 90% points. Its count includes its share of the bonds, so a formally empty shell has one too.", "What a shell has below the lowest energy that is counted, as in the 2s bands of N, O and F, is left out, so its count can be short.", "Energies are from the valence-band top, and states are counted down to −12 eV, or −17 for Ge 4s. A shell may have gaps between its marks, so its centre is a mean and needn't be a level. Weight in a distant band can pull a mark far out, and the centre too.", "The shares of the highest filled and the lowest empty state are means over any states that are degenerate with them. Those within 0.3 eV can differ, since a flatter band nearby can outweigh that state.", "The d shell of Y is wide enough to take in part of the neighbours' states, so its weight in the filled states can be too high.", "The remaining notes are on the crystal's structure and ground state.", "The gap in r²SCAN is typically 20 to 30% too narrow, by our tests."], "caution": "Some of these results are doubtful; see the notes after them.", "structure": {"cell": {"a": 5.499, "b": 10.254, "c": 5.875, "beta": 105.12}, "sites": [["Y", "2e", 0.2213, 0.25, 0.1896], ["Y", "4f", 0.3162, 0.0431, 0.699], ["Ge", "2e", 0.8064, 0.25, 0.5267], ["O", "2e", 0.4445, 0.25, 0.8979], ["O", "2e", 0.9318, 0.25, 0.8363], ["O", "4f", 0.007, 0.627, 0.5938], ["O", "4f", 0.2705, 0.0184, 0.0674], ["O", "4f", 0.4542, 0.6306, 0.539], ["H", "2e", 0.6254, 0.25, 0.9091], ["H", "4f", 0.1596, 0.5507, 0.0903]], "relaxed_in": "r²SCAN", "starting_structure": "a guess, made by putting other elements into another crystal's structure, and relaxing or resizing it with learned potentials"}, "values": {"filled_shells": {"Y 4d": {"electrons_per_atom": 1.1, "centre_eV": -2.46, "lower_mark_eV": -5.1, "upper_mark_eV": -0.8}, "Ge 4s": {"electrons_per_atom": 0.6, "centre_eV": -6.53, "lower_mark_eV": -6.7, "upper_mark_eV": -5.8}, "Ge 4p": {"electrons_per_atom": 0.9, "centre_eV": -3.72, "lower_mark_eV": -4.3, "upper_mark_eV": -2.3}, "O 2p": {"electrons_per_atom": 5.0, "centre_eV": -2.0, "lower_mark_eV": -5.0, "upper_mark_eV": -0.5}, "H 1s": {"electrons_per_atom": 0.3, "centre_eV": -5.33, "lower_mark_eV": -5.8, "upper_mark_eV": -3.7}}, "shares_within_0.3_eV_of_the_valence_band_top_percent": {"O 2p": 94, "Y 4d": 3, "the rest": 2}, "shares_within_0.3_eV_of_the_conduction_band_bottom_percent": {"Ge 4s": 16, "O 2p": 13, "Y 4d": 12, "H 1s": 5, "Ge 4p": 1, "the rest": 53}, "shares_of_the_highest_filled_state_percent": {"O 2p": 93, "Y 4d": 5, "the rest": 1}, "shares_of_the_lowest_empty_state_percent": {"Ge 4s": 15, "O 2p": 10, "Y 4d": 10, "H 1s": 5, "Ge 4p": 1, "the rest": 59}}, "ground_state": {"method": "r²SCAN", "program": "our DFT code", "energy_above_hull_meV_per_atom": 0, "magnetic_order": "none"}, "notes_on_the_results": {"notes": ["The rest of the states lies in shells that aren't named, such as most elements' outer s, or in no orbital, as between the atoms. At the conduction-band bottom it is so large that the named shells are a poor description. Most metals' empty p shells aren't projected on, so their neighbours' counts and shares take in part of that weight."]}, "run_times": {"this_property": ["Our DFT code, r²SCAN single point with density of states (30 atoms, 75 k-points, 660-point k-mesh for the density of states): 64 s on 16 vCPUs (Intel Xeon)."]}}